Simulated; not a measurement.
{"series": "Si at the Σ19 (331)[1-10] symmetric tilt boundary of fcc metals", "what_changes": "the host", "about": "These values are gathered from the members' own records, and the series may have further members that aren't given here. A pair of members is compared in the methods that have both. The methods disagree on it if two put it in opposite orders, each by more than any stated margin, and it's otherwise too close to tell if one is within that margin. Signs are counted likewise. A percentage is null where the mean size is within the margin. Agreement between methods doesn't show that they're right.", "quantities": [{"quantity": "segregation energy, in eV: the guest's lowest form at the boundary less its lowest in the bulk, so negative where it's bound", "methods_and_checks": ["r²SCAN relaxations, from a learned potential's search, with the other methods as single points on those structures, scaled to their own lattices. They're at 0 K, with one guest in a small periodic cell. In our tests on 14 cases in metals, twice the area moved the lowest segregation energy by 0.04 eV on average (6% of the mean size, and at most 0.20 eV), and the change in the work of separation by 0.05 eV on average (5% of the mean size, and at most 0.39 eV). Harder searches on other potentials found a form over 0.05 eV lower, in the bulk or at the boundary, in none of 40 random cases, and on the faces in 1 of 40. This sort missed its lab check, of segregation energies in metals. Differences between guests' enthalpies in one metal were off by 0.43 eV, or 139% of their measured size. The median of three of our higher-energy boundaries stood for a polycrystal. Ours is the lowest site's energy at 0 K, while a measurement is made hot, and averages over many sites."], "members": [{"member": "Al", "r²SCAN": -0.34, "PBEsol": -0.26, "RPBE": -0.25}, {"member": "Cu", "r²SCAN": -0.21, "PBEsol": -0.21, "RPBE": -0.19}], "agreement": {"margin": 0.05, "all methods": {"on_each_member's_sign": {"agree": 2, "disagree": 0}, "on_each_pair's_order": {"agree": 0, "disagree": 0, "too_close_to_tell": 1}}, "PBEsol against r²SCAN": {"on_each_member's_sign": {"agree": 2, "disagree": 0}, "on_each_pair's_order": {"agree": 0, "disagree": 0, "too_close_to_tell": 1}, "mean_difference": 0.04, "mean_absolute_difference_as_percent_of_the_mean_size": 14.5, "mean_absolute_difference_in_changes_between_members_as_percent_of_their_mean_size": 61.5}, "RPBE against r²SCAN": {"on_each_member's_sign": {"agree": 2, "disagree": 0}, "on_each_pair's_order": {"agree": 1, "disagree": 0}, "mean_difference": 0.055, "mean_absolute_difference_as_percent_of_the_mean_size": 20.0, "mean_absolute_difference_in_changes_between_members_as_percent_of_their_mean_size": 53.8}}}, {"quantity": "change in the ideal work of separation, in eV for each guest, when the boundary is parted into two free faces, with the guest in its lowest form on or just under either face", "methods_and_checks": ["r²SCAN relaxations, from a learned potential's search, with the other methods as single points on those structures, scaled to their own lattices. They're at 0 K, with one guest in a small periodic cell. In our tests on 14 cases in metals, twice the area moved the lowest segregation energy by 0.04 eV on average (6% of the mean size, and at most 0.20 eV), and the change in the work of separation by 0.05 eV on average (5% of the mean size, and at most 0.39 eV). Harder searches on other potentials found a form over 0.05 eV lower, in the bulk or at the boundary, in none of 40 random cases, and on the faces in 1 of 40. This sort passed its lab check, of the sign of a guest's effect on cohesion in metals. Most of those measurements are loose, and the size of the change is unchecked."], "members": [{"member": "Al", "r²SCAN": -0.19, "PBEsol": -0.09, "RPBE": -0.21}, {"member": "Cu", "r²SCAN": -0.24, "PBEsol": -0.18, "RPBE": -0.1}], "agreement": {"margin": 0.05, "all methods": {"on_each_member's_sign": {"agree": 2, "disagree": 0}, "on_each_pair's_order": {"agree": 0, "disagree": 1}}, "PBEsol against r²SCAN": {"on_each_member's_sign": {"agree": 2, "disagree": 0}, "on_each_pair's_order": {"agree": 0, "disagree": 0, "too_close_to_tell": 1}, "mean_difference": 0.08, "mean_absolute_difference_as_percent_of_the_mean_size": 37.2, "mean_absolute_difference_in_changes_between_members_as_percent_of_their_mean_size": null}, "RPBE against r²SCAN": {"on_each_member's_sign": {"agree": 2, "disagree": 0}, "on_each_pair's_order": {"agree": 0, "disagree": 0, "too_close_to_tell": 1}, "mean_difference": 0.06, "mean_absolute_difference_as_percent_of_the_mean_size": 37.2, "mean_absolute_difference_in_changes_between_members_as_percent_of_their_mean_size": null}}}]}